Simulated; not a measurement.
{"formula": "Y2SiO4S", "space_group": "Pbcm", "property": "band gap", "method": {"name": "HSE06, without phonons or spin–orbit coupling, but for the values that name the coupling", "program": "dft", "known_error": "In our tests on 150 semiconductors to which it gave 1 to 4 eV, HSE06 missed the measured gap by 0.3 eV on average, and was up to about 1 eV too narrow in ionic ones."}, "notes": ["Coordinates of k are in the reciprocal axes of the conventional cell."], "values": {"band_gap_eV": 3.7, "gap_type": "indirect", "valence_top_at": "zone-boundary point k = (0.5, 0, 0)", "conduction_bottom_at": "Γ", "least_direct_gap_eV": 3.73, "least_direct_gap_at": "Γ", "band_gap_with_spin_orbit_eV": 3.7}, "structure": {"cell": {"a": 6.061, "b": 6.916, "c": 10.669}, "sites": [["Y", "4c", 0.1141, 0.25, 0], ["Y", "4d", 0.348, 0.529, 0.25], ["Si", "4c", 0.6192, 0.25, 0], ["O", "8e", 0.2184, 0.5679, 0.0289], ["O", "8e", 0.4575, 0.2383, 0.6218], ["S", "4d", 0.0353, 0.8278, 0.25]], "relaxed_in": "r²SCAN", "starting_structure": "a guess, made by putting other elements into another crystal's structure, and relaxing or resizing it with learned potentials"}, "ground_state": {"method": "r²SCAN", "program": "dft", "energy_above_hull_meV_per_atom": 0, "band_gap_eV": 3.02, "magnetic_order": "none"}, "notes_on_the_results": {"notes": ["Spin–orbit coupling doesn't change the gap in r²SCAN on this structure, and so is taken not to change HSE06's."]}, "run_times": {"this_property": ["HSE06 single point with band energies (32 atoms, 18 k-points, bands at 7 k-points): 46 s on 16 vCPUs (AMD EPYC).", "r²SCAN+SOC single point with band energies (32 atoms, 24 k-points, with a search for the band edges over many further k-points): 29 s on 16 vCPUs (AMD EPYC).", "Together these used 20 vCPU-minutes.", "Of these, the runs added for a study of the band edges with spin–orbit coupling (methods run: r²SCAN+SOC) used 7.7 vCPU-minutes.", "A calculation may also rest on runs that weren't added for it."]}}